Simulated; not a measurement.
{"property": "how strain changes a point defect's energies", "host": "silicon", "formula": "Si", "defect": "N on a site of Si paired with an interstitial O", "symbol": "N_Si–O_i", "method": "Plane-wave PAW DFT, in a supercell of 256 sites with one k-point away from Γ, Gaussian smearing of 0.01 eV and no symmetry, at 0 K and without vibrations, dispersion or spin–orbit coupling. Each charge starts from its own lowest site, structure and spin, which a search of many sites, rebonded shapes and random moves had found in r²SCAN and HSE06, without strain and with an older build. HSE06 relaxed the atoms to 0.005 eV/Å without strain, and to 0.01 at each strain of the series. DD-r²SCAN and r²SCAN each moved the atoms again, without strain. Each method has its own lattice and elastic constants, and its cutoff's middle is 510 eV in HSE06, 570 eV in DD-r²SCAN and 570 eV in r²SCAN. DD-r²SCAN is a dielectric-dependent global hybrid on r²SCAN, whose 8.5% of exact exchange is the inverse of r²SCAN's optical permittivity. G₀W₀ gives only the slope of the host's gap, on r²SCAN's orbitals and lattice and among 6×6×6 k-points, and warned that its gap or screening isn't converged. Each relaxed cell was searched for lower electronic states, with an open shell's net spin held. A strained one starts from the unstrained structure and magnetic order, so another form may come lower under strain. Dipoles come from the stress less the perfect supercell's, averaged over the defect's own symmetry. Charged formation energies have Kumagai and Oba's correction, with r²SCAN's static permittivity and its slope in the strain. Their dipoles take the band edge's own slope, in place of the program's estimated offset.", "known_error": "Against measurements, and as a share of their mean size, HSE06 missed the volumes of 12 dopants in Si, Ge, GaAs and diamond by 20% on average, the pressure shifts of 16 levels in Si, Ge, GaAs and InP by 19%, and the traceless dipoles of 6 defects in Si and diamond by 26%, with every clear sign right. Most of those levels' shifts are largely the band's own. No other host was checked, and so no oxide or nitride.", "definitions": "Strain and stress are positive in tension. The conventional cell's a lies along x and its b in the plane of x and y, and tensors are listed as xx, yy, zz, yz, xz and xy. The elastic dipole is minus the formation energy's slope in the strain, with the atoms' chemical potentials fixed. The relaxation volume is that energy's slope in the pressure, where 1 Å³ is 6.24 meV/GPa. It's the crystal's change of volume at a fixed number of sites. An atom's listed neighbours are only its nearest, and may leave out bonds that are over about a tenth longer. A charged defect's values depend on where its electrons go, and have the Fermi level tied to the valence band's top unless they name the conduction band. Where a strain splits either edge, dipoles and slopes take its mean, while the series takes the highest valence state and the lowest conduction one. Under biaxial strain the crystal is a film on the named plane with a free face, and under uniaxial stress a bar along the named direction with free sides, both by linear elasticity. Slopes are for the printed orientation under each equivalent plane or direction. The series takes at each sign the one that lowers the energy most, as if the defect could turn. Each charge is oriented and turned by itself, so the difference of two charges' printed slopes needn't be a level's.", "notes": ["At a biaxial strain of -2% in HSE06, the charge -1 may have changed its form, as an atom moved 0.50 Å and its energy is 31 meV lower than the stresses account for."], "host_crystal": {"space_group": "Fd-3m", "a_b_c_Å": {"HSE06": [5.439, 5.439, 5.439], "DD-r²SCAN": [5.438, 5.438, 5.438], "r²SCAN": [5.444, 5.444, 5.444]}, "volume_per_atom_Å3": {"HSE06": 20.11, "DD-r²SCAN": 20.1, "r²SCAN": 20.17}, "bulk_modulus_GPa": {"HSE06": 98, "DD-r²SCAN": 99, "r²SCAN": 97}, "elastic_constants_in_HSE06_GPa": {"C11": 169, "C12": 63, "C44": 81}, "band_gap_eV": {"HSE06": 1.14, "DD-r²SCAN": 1.13, "r²SCAN": 0.77}, "gap_under_pressure_meV_per_GPa": {"HSE06": -17.8, "DD-r²SCAN": -17.0, "r²SCAN": -17.7, "G₀W₀": -15.4}, "dipole_to_add_per_unit_charge_for_the_conduction_band_in_HSE06_eV": [-1.7, -1.7, -1.7, 0.0, 0.0, 0.0]}, "states": [{"charge": 1, "net_spin_μB": 0, "structure_in_HSE06": {"point_group_within_0.04_Å": "m", "in_words": "One N has 4 Si at 1.93 to 2.05 Å, and lies 0.17 Å from a site of Si, which in the perfect crystal has 4 neighbours at a mean 2.35 Å. One O lies between the sites, with 2 Si at 1.60 to 1.65 Å. One Si has 1 O at 1.60 Å, 1 N at 1.93 Å and 2 Si at 2.40 Å, and lies 0.60 Å from a site of Si, which in the perfect crystal has 4 neighbours at a mean 2.35 Å. The host's other largest moves are Si by 0.36 Å, Si by 0.36 Å and Si by 0.34 Å.", "nearest_atoms_Å": ["Si 0.07 0.78 -0.07", "O 0.90 -0.31 -0.90", "N -0.97 -0.47 0.97", "Si 2.01 -0.80 -2.01", "Si -2.10 0.65 2.10", "Si 0.28 -1.68 2.04", "Si -2.04 -1.68 -0.28", "Si 1.74 2.15 0.97", "Si -0.97 2.15 -1.74"]}, "Bader_charges_and_volumes_in_HSE06": "N -2.22 e and 16.9 Å³; O -1.72 e and 15.2 Å³; Si +1.41 e and 12.9 Å³", "elastic_dipole_eV": {"HSE06": [-9.3, -10.1, -9.3, 4.4, -3.9, -4.4], "DD-r²SCAN": [-9.0, -9.9, -9.0, 4.6, -3.9, -4.6], "r²SCAN": [-8.7, -9.5, -8.7, 4.5, -3.8, -4.5]}, "relaxation_volume_Å3": {"HSE06": -15.6, "DD-r²SCAN": -15.1, "r²SCAN": -14.8}, "relaxation_volume_with_the_Fermi_level_at_the_conduction_band_Å3": {"HSE06": -18.5, "DD-r²SCAN": -17.8, "r²SCAN": -17.6}, "slopes_of_the_formation_energy": {"meV_per_%_of_biaxial_strain": {"(0 0 1), (1 0 0)": {"HSE06": 125, "DD-r²SCAN": 123, "r²SCAN": 118}, "(0 1 0)": {"HSE06": 110, "DD-r²SCAN": 108, "r²SCAN": 104}}, "meV_per_%_of_strain_under_uniaxial_stress": {"[1 1 0], [0 1 -1]": {"HSE06": 106, "DD-r²SCAN": 106, "r²SCAN": 103}, "[1 -1 0], [1 0 -1], [0 1 1]": {"HSE06": 11, "DD-r²SCAN": 9, "r²SCAN": 8}, "[1 0 1]": {"HSE06": 93, "DD-r²SCAN": 92, "r²SCAN": 89}}}}, {"charge": 0, "net_spin_μB": 1, "structure_in_HSE06": {"point_group_within_0.04_Å": "1", "in_words": "One O lies between the sites, with 2 Si at 1.61 to 1.64 Å. One N has 3 Si at 1.79 to 1.85 Å, and lies 0.68 Å from a site of Si, which in the perfect crystal has 4 neighbours at a mean 2.35 Å. One Si has 1 O at 1.61 Å, 1 N at 1.79 Å and 2 Si at 2.35 to 2.43 Å, and lies 0.64 Å from a site of Si, which in the perfect crystal has 4 neighbours at a mean 2.35 Å. The host's other largest moves are Si by 0.44 Å and Si by 0.30 Å. The largest moments, in μB, are 0.49 on Si.", "nearest_atoms_Å": ["Si -0.70 -0.14 0.03", "O 0.45 -1.02 0.75", "N 0.25 1.16 -0.77", "Si 0.92 -2.16 1.83", "Si -0.60 2.01 -2.11", "Si 1.65 1.91 0.17", "Si -2.09 0.78 1.69", "Si -1.99 -1.87 -1.08", "Si 2.14 -0.80 -2.45"]}, "Bader_charges_and_volumes_in_HSE06": "O -1.72 e and 15.5 Å³; N -2.30 e and 17.7 Å³; Si +1.69 e and 11.3 Å³", "elastic_dipole_eV": {"HSE06": [-4.6, -3.6, -4.9, 1.4, -1.5, -10.8], "DD-r²SCAN": [-4.6, -3.6, -4.9, 1.4, -1.4, -10.9], "r²SCAN": [-4.5, -3.6, -4.8, 1.3, -1.3, -10.7]}, "relaxation_volume_Å3": {"HSE06": -7.1, "DD-r²SCAN": -7.1, "r²SCAN": -7.1}, "slopes_of_the_formation_energy": {"meV_per_%_of_biaxial_strain": {"(0 0 1)": {"HSE06": 45, "DD-r²SCAN": 46, "r²SCAN": 46}, "(0 1 0)": {"HSE06": 67, "DD-r²SCAN": 69, "r²SCAN": 67}, "(1 0 0)": {"HSE06": 51, "DD-r²SCAN": 52, "r²SCAN": 51}}, "meV_per_%_of_strain_under_uniaxial_stress": {"[1 1 0]": {"HSE06": 137, "DD-r²SCAN": 138, "r²SCAN": 135}, "[1 -1 0]": {"HSE06": -94, "DD-r²SCAN": -95, "r²SCAN": -92}, "[1 0 -1]": {"HSE06": 16, "DD-r²SCAN": 17, "r²SCAN": 17}, "[0 1 1]": {"HSE06": 9, "DD-r²SCAN": 10, "r²SCAN": 10}, "[1 0 1]": {"HSE06": 47, "DD-r²SCAN": 47, "r²SCAN": 46}, "[0 1 -1]": {"HSE06": 39, "DD-r²SCAN": 39, "r²SCAN": 38}}}}, {"charge": -1, "net_spin_μB": 0, "structure_in_HSE06": {"point_group_within_0.04_Å": "1", "in_words": "One O lies between the sites, with 2 Si at 1.61 to 1.64 Å. One N has 3 Si at 1.77 to 1.83 Å, and lies 0.86 Å from a site of Si, which in the perfect crystal has 4 neighbours at a mean 2.35 Å. One Si has 1 O at 1.61 Å, 1 N at 1.77 Å and 2 Si at 2.34 to 2.43 Å, and lies 0.64 Å from a site of Si, which in the perfect crystal has 4 neighbours at a mean 2.35 Å. The host's other largest moves are Si by 0.46 Å.", "nearest_atoms_Å": ["Si -0.67 -0.17 -0.01", "O 0.48 -1.02 0.75", "N 0.20 1.19 -0.73", "Si 0.98 -2.21 1.75", "Si -0.56 1.96 -2.17", "Si 1.70 1.83 0.09", "Si -2.07 0.72 1.63", "Si -1.92 -1.92 -1.15"]}, "Bader_charges_and_volumes_in_HSE06": "O -1.72 e and 15.3 Å³; N -2.32 e and 16.8 Å³; Si +1.73 e and 10.9 Å³", "elastic_dipole_eV": {"HSE06": [-5.6, -6.6, -6.5, 2.2, -3.5, -12.1], "DD-r²SCAN": [-5.5, -6.5, -6.4, 2.2, -3.5, -12.2], "r²SCAN": [-5.4, -6.4, -6.2, 2.1, -3.4, -11.9]}, "relaxation_volume_Å3": {"HSE06": -10.2, "DD-r²SCAN": -9.9, "r²SCAN": -9.9}, "relaxation_volume_with_the_Fermi_level_at_the_conduction_band_Å3": {"HSE06": -7.3, "DD-r²SCAN": -7.2, "r²SCAN": -7.1}, "slopes_of_the_formation_energy": {"meV_per_%_of_biaxial_strain": {"(0 0 1)": {"HSE06": 73, "DD-r²SCAN": 73, "r²SCAN": 72}, "(0 1 0)": {"HSE06": 72, "DD-r²SCAN": 71, "r²SCAN": 69}, "(1 0 0)": {"HSE06": 89, "DD-r²SCAN": 88, "r²SCAN": 87}}, "meV_per_%_of_strain_under_uniaxial_stress": {"[1 1 0]": {"HSE06": 163, "DD-r²SCAN": 163, "r²SCAN": 160}, "[1 -1 0]": {"HSE06": -94, "DD-r²SCAN": -95, "r²SCAN": -92}, "[1 0 -1]": {"HSE06": -4, "DD-r²SCAN": -4, "r²SCAN": -3}, "[0 1 1]": {"HSE06": 18, "DD-r²SCAN": 18, "r²SCAN": 18}, "[1 0 1]": {"HSE06": 71, "DD-r²SCAN": 71, "r²SCAN": 68}, "[0 1 -1]": {"HSE06": 65, "DD-r²SCAN": 65, "r²SCAN": 63}}}}], "levels": [{"transition": "(+1/0)", "notes": ["In r²SCAN it lies outside the gap."], "above_the_valence_band_eV": {"HSE06": 0.32, "DD-r²SCAN": 0.17, "r²SCAN": 0.0}, "growth_of_its_distance_from_the_valence_band_meV_per_GPa": {"HSE06": 53, "DD-r²SCAN": 50, "r²SCAN": 48}, "growth_of_its_distance_from_the_conduction_band_meV_per_GPa": {"HSE06": -71, "DD-r²SCAN": -67, "r²SCAN": -65}}, {"transition": "(0/-1)", "above_the_valence_band_eV": {"HSE06": 0.95, "DD-r²SCAN": 0.94, "r²SCAN": 0.72}, "growth_of_its_distance_from_the_valence_band_meV_per_GPa": {"HSE06": -19, "DD-r²SCAN": -17, "r²SCAN": -17}, "growth_of_its_distance_from_the_conduction_band_meV_per_GPa": {"HSE06": 1, "DD-r²SCAN": 0, "r²SCAN": 0}}], "agreement_of_the_methods": "Each of the defect's volumes and slopes has 3 methods. Of the 30 that aren't close to zero, they agree on every sign, and their range is a median 3% of the largest size. They agree on the order of the charges' volumes.", "series_in_HSE06": {"hydrostatic_pressure": {"volume_change_%": [-1.5, 0.0, 1.5], "pressure_GPa": [1.52, 0.0, -1.42], "band_gap_eV": [1.109, 1.136, 1.162], "charge_+1": {"change_in_formation_energy_meV": [-146, 0, 139], "the_same_at_the_conduction_band_meV": [-174, 0, 165], "mean_distance_from_N_to_its_4_nearest_Si_Å": [1.982, 1.995, 2.009], "mean_distance_from_O_to_its_2_nearest_Si_Å": [1.623, 1.624, 1.626]}, "charge_0": {"change_in_formation_energy_meV": [-69, 0, 61], "mean_distance_from_O_to_its_2_nearest_Si_Å": [1.625, 1.627, 1.628], "mean_distance_from_N_to_its_3_nearest_Si_Å": [1.808, 1.814, 1.821]}, "charge_-1": {"change_in_formation_energy_meV": [-98, 0, 89], "mean_distance_from_O_to_its_2_nearest_Si_Å": [1.624, 1.625, 1.627], "mean_distance_from_N_to_its_3_nearest_Si_Å": [1.793, 1.799, 1.806]}, "(+1/0)_above_the_valence_band_eV": [0.394, 0.317, 0.239], "(0/-1)_above_the_valence_band_eV": [0.923, 0.952, 0.98]}, "biaxial_strain_on_(0 0 1)_unless_another_is_named": {"strain_%": [-2.0, -1.0, 0.0, 1.0, 2.0], "stress_GPa": [-3.92, -1.9, 0.0, 1.8, 3.49], "volume_change_per_unit_strain": 1.26, "band_gap_eV": [0.89, 1.015, 1.136, 0.965, 0.8], "rise_of_the_valence_top_beyond_its_mean_slope_meV": [97, 46, 0, 86, 169], "what_spin–orbit_coupling_would_add_to_that_rise_meV": [0, 0, 0, -14, -15], "charge_+1": {"plane": ["(0 0 1)", "(0 0 1)", null, "(0 1 0)", "(0 1 0)"], "change_in_formation_energy_meV": [-178, -85, 0, 191, 370], "the_same_at_the_conduction_band_meV": [-424, -206, 0, 20, 34], "mean_distance_from_N_to_its_4_nearest_Si_Å": [1.973, 1.984, 1.995, 2.006, 2.017], "mean_distance_from_O_to_its_2_nearest_Si_Å": [1.624, 1.624, 1.624, 1.626, 1.628]}, "charge_0": {"plane": ["(0 1 0)", "(0 1 0)", null, "(0 0 1)", "(0 0 1)"], "change_in_formation_energy_meV": [-172, -76, 0, 38, 62], "mean_distance_from_O_to_its_2_nearest_Si_Å": [1.626, 1.626, 1.627, 1.628, 1.63], "mean_distance_from_N_to_its_3_nearest_Si_Å": [1.803, 1.809, 1.814, 1.819, 1.825]}, "charge_-1": {"plane": ["(1 0 0)", "(1 0 0)", null, "(0 1 0)", "(0 1 0)"], "change_in_formation_energy_meV": [-454, -159, 0, -24, -63], "mean_distance_from_O_to_its_2_nearest_Si_Å": [1.628, 1.625, 1.625, 1.626, 1.628], "mean_distance_from_N_to_its_3_nearest_Si_Å": [1.792, 1.794, 1.799, 1.806, 1.812]}, "(+1/0)_above_the_valence_band_eV": [0.323, 0.325, 0.317, 0.164, 0.008], "(0/-1)_above_the_valence_band_eV": [0.67, 0.869, 0.952, 0.891, 0.827], "notes": ["At +2%, (0/-1) lies in the conduction band, so the charge -1 isn't stable in the gap there, though the supercell holds it."]}, "uniaxial_stress_along_[1 1 0]_unless_another_is_named": {"strain_%": [-1.0, 0.0, 1.0], "stress_GPa": [-1.76, 0.0, 1.7], "volume_change_per_unit_strain": 0.59, "band_gap_eV": [1.027, 1.136, 1.048], "rise_of_the_valence_top_beyond_its_mean_slope_meV": [74, 0, 40], "what_spin–orbit_coupling_would_add_to_that_rise_meV": [-13, 0, -5], "charge_+1": {"direction": ["[1 1 0]", null, "[1 0 -1]"], "change_in_formation_energy_meV": [-34, 0, 50], "the_same_at_the_conduction_band_meV": [-143, 0, -39], "mean_distance_from_N_to_its_4_nearest_Si_Å": [1.991, 1.995, 2.0], "mean_distance_from_O_to_its_2_nearest_Si_Å": [1.624, 1.624, 1.626]}, "charge_0": {"direction": ["[1 1 0]", null, "[1 -1 0]"], "change_in_formation_energy_meV": [-139, 0, -98], "mean_distance_from_O_to_its_2_nearest_Si_Å": [1.627, 1.627, 1.628], "mean_distance_from_N_to_its_3_nearest_Si_Å": [1.811, 1.814, 1.815]}, "charge_-1": {"direction": ["[1 1 0]", null, "[1 -1 0]"], "change_in_formation_energy_meV": [-240, 0, -139], "mean_distance_from_O_to_its_2_nearest_Si_Å": [1.625, 1.625, 1.627], "mean_distance_from_N_to_its_3_nearest_Si_Å": [1.796, 1.799, 1.801]}, "(+1/0)_above_the_valence_band_eV": [0.212, 0.317, 0.169], "(0/-1)_above_the_valence_band_eV": [0.852, 0.952, 0.912]}}, "run_times": ["HSE06 relaxation and search for lower states of the perfect supercell, in the DFT code (256 atoms): 48 s on one H200.", "HSE06 relaxation and search for lower states, in the DFT code, 3 runs (257 atoms): 55 to 56 s each on one H200.", "HSE06 relaxations and searches for lower states under strain of the perfect supercell, in the DFT code, 7 runs (256 atoms): 78 to 147 s each on one H200.", "HSE06 relaxations and searches for lower states under strain, in the DFT code (257 atoms): 395 s on one H100.", "HSE06 relaxation and search for lower states, in the DFT code (257 atoms): 53 s on one H100.", "HSE06 relaxations and searches for lower states under strain, in the DFT code, 2 runs (257 atoms): 344 to 376 s each on one H200.", "DD-r²SCAN relaxation and search for lower states of the perfect supercell, in the DFT code (256 atoms): 62 s on one H200.", "DD-r²SCAN relaxation and search for lower states, in the DFT code, 2 runs (257 atoms): 62 to 63 s each on one H200.", "DD-r²SCAN relaxation and search for lower states, in the DFT code (257 atoms): 65 s on one H100.", "r²SCAN relaxation and search for lower states of the perfect supercell, in the DFT code (256 atoms): 229 s on 16 vCPUs (AMD EPYC).", "r²SCAN relaxation and search for lower states, in the DFT code, 3 runs (257 atoms): 307 to 429 s each on 16 vCPUs (AMD EPYC)."]}